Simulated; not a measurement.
{"formula": "MgBr2·4H2O", "space_group": "P2_1/c", "property": "effective masses", "method": {"name": "r²SCAN+rVV10 without spin–orbit coupling or phonons, as the bare bands' conductivity masses, averaged over each edge's carriers at 300 K", "program": "The DFT code and BoltzTraP2 26.3.1", "known_error": "We have no test on crystals of molecules, whose masses depend strongly on the functional, and whose real carriers often hop as small polarons."}, "notes": ["A carrier's mass is the harmonic mean over directions.", "The distance to the next band is the least at one k-point, among the states within 0.1 eV of the edge.", "The remaining notes are on the crystal's structure and ground state.", "In a crystal of molecules, the gap in r²SCAN+rVV10 was typically 35 to 45% narrower than by G₀W₀ in our tests."], "structure": {"cell": {"a": 6.137, "b": 7.035, "c": 8.51, "beta": 110.11}, "sites": [["Mg", "2a", 0, 0, 0], ["O", "4e", 0.0016, 0.0008, 0.2412], ["O", "4e", 0.2386, 0.2132, 0.059], ["H", "4e", 0.1077, 0.5653, 0.2164], ["H", "4e", 0.1102, 0.5654, 0.837], ["H", "4e", 0.3401, 0.2308, 0.9937], ["H", "4e", 0.3435, 0.2252, 0.1743], ["Br", "4e", 0.3336, 0.7279, 0.0828]], "relaxed_in": "r²SCAN+rVV10", "starting_structure": "a guess, made by putting other elements into another crystal's structure, and relaxing or resizing it with learned potentials"}, "values": {"electron_mass_mₑ": 0.39, "electron_masses_by_direction_mₑ": {"at 9° from c": 0.37, "at 9° from the normal to the bc plane": 0.38, "along b": 0.43}, "electron_density_of_states_mass_mₑ": 0.39, "effective_density_of_conduction_states_at_300_K_per_cm3": 6e+18, "conduction_bottom_at": "Γ", "distance_to_the_next_conduction_band_eV": 2.28, "hole_mass_mₑ": 2.3, "hole_masses_by_direction_mₑ": {"along c": 1.0, "along b": 5.0, "normal to the bc plane": 9.9}, "hole_density_of_states_mass_mₑ": 3.3, "effective_density_of_valence_states_at_300_K_per_cm3": 1.5e+20, "valence_top_at": "Γ", "distance_to_the_next_valence_band_eV": 0.04}, "ground_state": {"method": "r²SCAN+rVV10", "program": "dft", "energy_above_hull_meV_per_atom": 0, "magnetic_order": "none"}, "run_times": {"this_property": ["r²SCAN+rVV10 single point with band energies, 6 runs (30 atoms, 24 k-points): from 6 s (bands at 42 k-points) to 44 s (bands at 320 k-points) on 16 vCPUs (Intel Xeon), summing to 2.0 min.", "BoltzTraP2, band interpolation and Boltzmann transport (30 atoms, 8 bands, 591 irreducible k-points): 28 s on 4 vCPUs (Intel Xeon).", "Together these used 34 vCPU-minutes."]}}